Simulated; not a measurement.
{"material": "I4/mcm Ta₅Ge₃(211) on Fd-3m Si(111)", "family": "metals on semiconductors and insulators", "design": {"substrate": "Si", "film": "Ta5Ge3", "fit": 1}, "method": "One abrupt interface between two stoichiometric slabs in vacuum, at 0 K, with the film strained to the substrate. Indices are on the axes of each space group's standard setting. Each crystal was relaxed beforehand in r²SCAN+rVV10 in VASP. The learned potential PET-MAD ranked its faces and endings, and with D3 chose the arrangement, and but for magnetic metals and some other magnets set the film's thinning and inner displacements and each slab's far face, which DFT holds as they are. r²SCAN+rVV10 in our DFT code (PAW, 480 eV, dipole correction) relaxed up to 6 Å on each side of the interface, and the same atoms of each slab alone, for up to three pairs of endings. The values are those of the pair with the highest work of separation less the cost of its two cuts, which is the potential's less what the bare slabs gain in DFT. Band edges are those of the unstrained bulk crystals in HSE06, plus any spin–orbit shift from r²SCAN in VASP, lined up by the atoms' potentials in each slab's middle, and followed to the interface along any field there.", "check_against_measurements": {"summary": "The barriers were compared with published measurements on 249 pairs, whatever face was measured and with a pair's two barriers related by its measured gap, and were 0.45 eV off for electrons and 0.53 for holes (root mean square), with the largest misses on wide gaps. Their differences between two substrates under one metal beat predicting none, though for electrons only narrowly without the gaps of over 5 eV, but those between two metals on one substrate didn't: they were 0.44 eV off against 0.38, though 70% of those measured at 0.2 eV or more had the right sign. The works were compared with those of 62 pairs, mostly from liquid drops on ceramics or glass and then raised by 28% (the median by which the solid metals' calculated surface energies exceed their liquids' measured surface tensions), and were 0.76 J/m² too high on average, most of all on nitrides, SiC and diamond, and their differences were worse than predicting none (1.04 against 0.54 J/m²). The dipole is unchecked. Where two metals' barriers were calculated to differ by 0.65 eV or more, the measured difference was typically a third of that, so a ranking of metals is the calculation's, and may not hold in real contacts. The 25 electron barriers that were calculated at 0.6 eV or less, with 1.5 eV or more for holes, were 0.5 eV too low on average. About a fifth of the library was added after this comparison: most of its magnets, ordered alloys and semimetals, every crystal of over 24 atoms, and those with Pr, Nd or a noble gas. Eleven electron barriers with those metals, seven of them Cr's, were then 0.77 eV off, or 0.43 without Cr on BN, which was 2.2 eV too low. Three more were stopped unfinished.", "properties": {"electron barrier": {"bar": "missed, with an error in a change of substrate of 0.63 eV, against a bar of 0.40 and 1.31 for predicting no change", "least_change_taken_as_resolved": "0.65 eV"}, "hole barrier": {"bar": "missed, with an error in a change of substrate of 0.80 eV, against a bar of 0.40 and 1.71 for predicting no change", "least_change_taken_as_resolved": "0.8 eV"}}, "failed": {"a barrier's change between two metals on one substrate": "an error of 0.44 eV, against a bar of 0.40 and 0.38 for predicting no change", "work of separation": "an error in a change of 1.04 J/m², against a bar of 0.45 and 0.54 for predicting no change"}}, "warnings": ["Nothing tests how far the two crystals would react in time, or whether this interface could be grown. Other faces, endings or oxygen contents can give very different values."], "caution": "Some of these results are doubtful; see the notes after them.", "substrate": {"formula": "Si", "space_group": "Fd-3m", "lattice_lengths_A": [5.431, 5.431, 5.431], "face": "(111)", "cells_in_the_ending": 1, "outer_planes_before_relaxing": "Si, Si at 0.8 Å", "hse06_gap_eV": 1.12, "r2scan_rvv10_gap_without_spin_orbit_coupling_eV": 0.72, "spin_orbit_coupling_included": false}, "film": {"formula": "Ta5Ge3", "space_group": "I4/mcm", "lattice_lengths_A": [10.078, 10.078, 5.142], "face": "(211)", "cells_in_the_ending": 1, "outer_planes_before_relaxing": "TaGe₂, Ta₃ at 0.8 Å, Ta₃ at 1.5 Å, TaGe₂ at 2.1 Å", "on_the_relaxed_bare_face": "each element's outermost atom lies at a depth of 0.0 Å for Ge and 0.3 Å for Ta", "note": "The lattice lengths are the unstrained crystal's, and the bare levels the strained film's.", "bare_work_function_eV": 4.45}, "fit": "1 cell of Ta₅Ge₃(211) on 6 of Si(111), with [1-1-1] along [10-1], in 76.6 Å² and 166 atoms; the film is strained by +3.8% and −4.2% in the plane and +0.9% along its normal", "values": {"electron_barrier_eV": 0.41, "hole_barrier_eV": 0.71, "shortest_distance_across_A": 2.31}, "standard_errors": {}, "definitions": {"electron_barrier_eV": "The substrate's conduction edge less the Fermi level.", "hole_barrier_eV": "The Fermi level less the substrate's valence edge.", "shortest_distance_across_A": "The shortest distance between an atom of the substrate and one of the film."}, "search": ["the learned potential PET-MAD, with D3's dispersion, relaxed 48 placings of 3 pairs of endings, and has a work of separation of 3.16 J/m² for this one", "Si ends, before relaxing and in one cell of its face, in Si, Si at 0.8 Å", "Ta₅Ge₃ ends, before relaxing and in one cell of its face, in TaGe₂, Ta₃ at 0.8 Å, Ta₃ at 1.5 Å, TaGe₂ at 2.1 Å", "the far face of Si, away from the interface, is capped with hydrogen, which the count of atoms includes"], "bonding": "shortest distance across 2.31 Å (Ge–Si, the film's atom first); contacts within 1.17 times their covalent radii and 0.7 Å of both atoms' shortest: Ge–Si 3.9 per nm² at 2.31–2.53 Å, Ta–Si 26.1 per nm² at 2.53–3.19 Å", "structure": {"cell_A": [[-7.681, 0.0, 0.0], [1.92, -9.977, 0.0], [0.0, 0.0, 51.84]], "symbols": "Si Si Si Si Si Si Si Si Si Si Si Si Si Si Si Si H Si Si Si Si Si Si Si Si Si Si Si Si Si Si Si Si H Si Si Si Si Si Si Si Si Si Si Si Si Si Si Si Si H Si Si Si Si Si Si Si Si Si Si Si Si Si Si Si Si H Si Si Si Si Si Si Si Si Si Si Si Si Si Si Si Si H Si Si Si Si Si Si Si Si Si Si Si Si Si Si Si Si H Ta Ge Ge Ta Ge Ta Ge Ta Ta Ta Ta Ta Ta Ta Ge Ge Ta Ge Ge Ta Ge Ta Ge Ta Ta Ta Ta Ta Ta Ta Ge Ge Ta Ge Ge Ta Ge Ta Ge Ta Ta Ta Ta Ta Ta Ta Ge Ge Ta Ge Ge Ta Ge Ta Ge Ta Ta Ta Ta Ta Ta Ta Ge Ge", "substrate_atoms": 102, "positions_from_the_learned_potential_A": [[-3.83, -6.65, 8.23], [-1.91, -5.54, 8.99], [-1.91, -5.54, 11.34], [-3.83, -4.43, 12.12], [-3.84, -4.43, 14.46], [-3.84, -6.65, 15.25], [-3.84, -6.65, 17.6], [-1.92, -5.54, 18.38], [-1.92, -5.54, 20.74], [-3.84, -4.43, 21.52], [-3.84, -4.43, 23.87], [-3.84, -6.65, 24.65], [-3.82, -6.65, 27.04], [-1.93, -5.53, 27.95], [-2.03, -5.39, 30.38], [-4.37, -3.92, 31.56], [-3.83, -6.65, 6.74], [-5.75, -3.32, 8.23], [-3.83, -2.21, 8.99], [-3.83, -2.21, 11.34], [-5.75, -1.11, 12.12], [-5.76, -1.11, 14.46], [-5.76, -3.33, 15.25], [-5.76, -3.33, 17.6], [-3.84, -2.22, 18.38], [-3.84, -2.22, 20.74], [-5.76, -1.11, 21.52], [-5.76, -1.11, 23.87], [-5.76, -3.33, 24.65], [-5.73, -3.41, 26.96], [-3.85, -2.26, 27.69], [-3.85, -2.19, 30.01], [-5.67, -1.02, 30.92], [-5.75, -3.32, 6.74], [0.01, -6.65, 8.23], [-5.75, -5.54, 8.99], [-5.75, -5.54, 11.34], [0.01, -4.43, 12.12], [-0.0, -4.43, 14.46], [0.0, -6.65, 15.25], [0.0, -6.65, 17.6], [-5.76, -5.54, 18.38], [-5.76, -5.54, 20.74], [0.0, -4.43, 21.52], [0.0, -4.43, 23.87], [0.0, -6.65, 24.65], [-0.02, -6.6, 27.03], [-5.73, -5.59, 27.85], [-5.69, -5.62, 30.22], [0.15, -4.32, 30.93], [0.01, -6.65, 6.74], [-1.91, -3.32, 8.23], [0.01, -2.21, 8.99], [0.01, -2.21, 11.34], [-1.91, -1.11, 12.12], [-1.92, -1.11, 14.46], [-1.92, -3.33, 15.25], [-1.92, -3.33, 17.6], [-0.0, -2.22, 18.38], [-0.0, -2.22, 20.74], [-1.92, -1.11, 21.52], [-1.92, -1.11, 23.87], [-1.92, -3.33, 24.65], [-1.9, -3.35, 27.02], [0.08, -2.23, 27.62], [0.21, -2.23, 29.91], [-1.82, -1.13, 30.3], [-1.91, -3.32, 6.74], [-1.91, -9.97, 8.23], [0.01, -8.87, 8.99], [0.01, -8.87, 11.34], [-1.91, -7.76, 12.12], [-1.92, -7.76, 14.46], [-3.84, -0.0, 15.25], [-3.84, -0.0, 17.6], [-0.0, -8.87, 18.38], [-0.0, -8.87, 20.74], [-1.92, -7.76, 21.52], [-1.92, -7.76, 23.87], [-3.84, -0.0, 24.65], [-3.93, -0.01, 27.02], [-0.09, -8.83, 27.69], [-0.14, -8.86, 29.98], [-2.08, -8.88, 31.33], [-1.91, -9.97, 6.74], [-5.75, -9.97, 8.23], [-3.83, -8.87, 8.99], [-3.83, -8.87, 11.34], [-5.75, -7.76, 12.12], [-5.76, -7.76, 14.46], [-7.68, -0.0, 15.25], [-7.68, -0.0, 17.6], [-3.84, -8.87, 18.38], [-3.84, -8.87, 20.74], [-5.76, -7.76, 21.52], [-5.76, -7.76, 23.87], [-7.68, -0.0, 24.65], [1.87, -9.96, 26.99], [-3.93, -8.86, 27.85], [-4.11, -8.68, 30.23], [-6.19, -7.74, 31.23], [-5.75, -9.97, 6.74], [-2.94, -1.89, 44.86], [-0.5, -0.95, 45.1], [0.7, -7.15, 45.09], [-4.68, -5.82, 44.77], [-2.24, -4.46, 44.63], [0.46, -4.27, 44.33], [-2.46, -9.51, 44.62], [-4.86, -8.51, 43.84], [-1.74, -7.02, 43.89], [-6.01, -1.58, 43.65], [0.04, -9.24, 43.26], [-4.33, -3.79, 42.98], [-1.26, -2.37, 42.81], [1.11, -6.18, 42.62], [-3.65, -1.17, 42.51], [-3.86, -6.57, 42.27], [-1.62, -5.06, 41.79], [-6.78, -3.73, 41.75], [-7.4, -0.41, 41.73], [-3.04, -9.14, 41.66], [-0.77, -7.66, 41.22], [-5.77, -7.9, 40.87], [-2.92, -2.95, 40.82], [-5.31, -1.89, 40.46], [-2.12, -0.39, 40.44], [-4.64, -5.02, 40.24], [-0.4, -2.6, 39.76], [-2.88, -7.22, 39.57], [0.27, -5.72, 39.55], [-5.03, -9.67, 39.17], [-2.14, -4.66, 39.16], [-2.34, -9.94, 38.87], [-0.07, -8.42, 38.38], [-5.28, -7.16, 38.32], [-5.92, -3.85, 38.29], [-3.45, -2.59, 38.22], [-1.18, -1.07, 37.74], [-6.16, -1.34, 37.44], [-1.37, -6.34, 37.45], [-3.77, -5.28, 37.05], [-0.66, -3.8, 37.03], [-3.1, -8.39, 36.85], [1.13, -6.0, 36.39], [-3.29, -0.65, 36.1], [-5.88, -9.1, 36.13], [-5.43, -3.12, 35.75], [-0.59, -8.06, 35.8], [-2.79, -3.34, 35.36], [-0.53, -1.83, 35.04], [-5.75, -0.62, 34.9], [-4.32, -7.28, 34.79], [-1.92, -5.97, 34.79], [0.32, -4.48, 34.4], [-4.64, -4.8, 33.94], [0.18, -9.7, 33.94], [-2.23, -8.7, 33.83], [0.95, -7.19, 33.74], [-3.73, -1.7, 33.35], [-4.93, -9.44, 32.87], [-1.85, -4.03, 32.75], [-6.48, -2.66, 32.79], [-3.78, -6.63, 32.03], [-1.1, -1.5, 32.44], [-1.09, -6.7, 32.24]], "relaxed_positions_A": [[-3.83, -6.65, 8.23], [-1.91, -5.54, 8.99], [-1.91, -5.54, 11.34], [-3.83, -4.43, 12.12], [-3.84, -4.43, 14.46], [-3.84, -6.65, 15.25], [-3.84, -6.65, 17.6], [-1.92, -5.54, 18.38], [-1.92, -5.54, 20.74], [-3.84, -4.43, 21.52], [-3.84, -4.43, 23.87], [-3.84, -6.65, 24.65], [-3.81, -6.63, 27.06], [-1.91, -5.51, 27.99], [-1.97, -5.31, 30.48], [-4.35, -3.87, 31.73], [-3.83, -6.65, 6.74], [-5.75, -3.32, 8.23], [-3.83, -2.21, 8.99], [-3.83, -2.21, 11.34], [-5.75, -1.11, 12.12], [-5.76, -1.11, 14.46], [-5.76, -3.33, 15.25], [-5.76, -3.33, 17.6], [-3.84, -2.22, 18.38], [-3.84, -2.22, 20.74], [-5.76, -1.11, 21.52], [-5.76, -1.11, 23.87], [-5.76, -3.33, 24.65], [-5.73, -3.39, 26.96], [-3.87, -2.23, 27.75], [-3.86, -2.19, 30.1], [-5.81, -1.13, 30.92], [-5.75, -3.32, 6.74], [0.01, -6.65, 8.23], [-5.75, -5.54, 8.99], [-5.75, -5.54, 11.34], [0.01, -4.43, 12.12], [0.0, -4.43, 14.46], [0.0, -6.65, 15.25], [0.0, -6.65, 17.6], [-5.76, -5.54, 18.38], [-5.76, -5.54, 20.74], [0.0, -4.43, 21.52], [0.0, -4.43, 23.87], [0.0, -6.65, 24.65], [-0.01, -6.58, 27.05], [-5.72, -5.56, 27.9], [-5.62, -5.56, 30.29], [0.22, -4.2, 31.01], [0.01, -6.65, 6.74], [-1.91, -3.32, 8.23], [0.01, -2.21, 8.99], [0.01, -2.21, 11.34], [-1.91, -1.11, 12.12], [-1.92, -1.11, 14.46], [-1.92, -3.33, 15.25], [-1.92, -3.33, 17.6], [0.0, -2.22, 18.38], [0.0, -2.22, 20.74], [-1.92, -1.11, 21.52], [-1.92, -1.11, 23.87], [-1.92, -3.33, 24.65], [-1.95, -3.35, 27.0], [0.02, -2.21, 27.5], [0.16, -2.24, 29.74], [-1.78, -1.13, 30.38], [-1.91, -3.32, 6.74], [-1.91, -9.97, 8.23], [0.01, -8.87, 8.99], [0.01, -8.87, 11.34], [-1.91, -7.76, 12.12], [-1.92, -7.76, 14.46], [-3.84, 0.0, 15.25], [-3.84, 0.0, 17.6], [0.0, -8.87, 18.38], [0.0, -8.87, 20.74], [-1.92, -7.76, 21.52], [-1.92, -7.76, 23.87], [-3.84, 0.0, 24.65], [-3.92, 0.01, 27.04], [-0.08, -8.81, 27.74], [-0.12, -8.83, 30.06], [-2.12, -8.81, 31.4], [-1.91, -9.97, 6.74], [-5.75, -9.97, 8.23], [-3.83, -8.87, 8.99], [-3.83, -8.87, 11.34], [-5.75, -7.76, 12.12], [-5.76, -7.76, 14.46], [-7.68, 0.0, 15.25], [-7.68, 0.0, 17.6], [-3.84, -8.87, 18.38], [-3.84, -8.87, 20.74], [-5.76, -7.76, 21.52], [-5.76, -7.76, 23.87], [-7.68, 0.0, 24.65], [1.87, -9.92, 26.98], [-3.93, -8.84, 27.88], [-4.13, -8.76, 30.28], [-6.16, -7.69, 31.35], [-5.75, -9.97, 6.74], [-2.87, -1.97, 45.01], [-0.43, -1.03, 45.25], [0.77, -7.24, 45.23], [-4.61, -5.9, 44.91], [-2.17, -4.54, 44.77], [0.53, -4.35, 44.47], [-2.39, -9.6, 44.77], [-4.79, -8.6, 43.99], [-1.67, -7.1, 44.03], [-5.94, -1.66, 43.8], [0.11, -9.32, 43.41], [-4.26, -3.87, 43.12], [-1.19, -2.45, 42.96], [1.18, -6.26, 42.77], [-3.58, -1.26, 42.66], [-3.79, -6.65, 42.41], [-1.55, -5.14, 41.94], [-6.7, -3.81, 41.89], [-7.33, -0.5, 41.87], [-2.97, -9.22, 41.8], [-0.7, -7.74, 41.36], [-5.7, -7.98, 41.02], [-2.85, -3.03, 40.96], [-5.24, -1.97, 40.61], [-2.05, -0.47, 40.59], [-4.56, -5.1, 40.39], [-0.33, -2.69, 39.91], [-2.81, -7.3, 39.71], [0.34, -5.8, 39.7], [-4.96, -9.75, 39.32], [-2.07, -4.75, 39.31], [-2.27, -10.02, 39.01], [0.0, -8.5, 38.53], [-5.21, -7.24, 38.46], [-5.84, -3.93, 38.43], [-3.37, -2.67, 38.36], [-1.1, -1.15, 37.88], [-6.09, -1.43, 37.58], [-1.3, -6.43, 37.58], [-3.7, -5.36, 37.22], [-0.55, -3.86, 37.19], [-3.05, -8.47, 36.99], [1.2, -6.11, 36.49], [-3.24, -0.72, 36.26], [-5.83, -9.18, 36.26], [-5.36, -3.21, 35.88], [-0.53, -8.15, 35.92], [-2.71, -3.44, 35.55], [-0.46, -1.88, 35.18], [-5.67, -0.68, 35.07], [-4.29, -7.35, 34.93], [-1.87, -6.06, 34.93], [0.38, -4.53, 34.57], [-4.56, -4.88, 34.07], [0.26, -9.75, 34.02], [-2.17, -8.76, 33.93], [0.99, -7.23, 33.84], [-3.58, -1.78, 33.63], [-4.8, -9.53, 32.97], [-1.78, -4.1, 32.92], [-6.37, -2.65, 33.04], [-3.77, -6.6, 32.09], [-1.04, -1.59, 32.52], [-1.1, -6.71, 32.39]], "largest_force_eV_per_A": 0.108}, "notes_on_the_results": {"warnings": ["Alone, the slab of Si has states deep in its gap, as a face that isn't fully reconstructed does. Its bare levels, the dipole and the work may therefore be far from a real surface's, and so may the line-up where the crystals hardly bond."]}, "run_times": ["structure search with the learned potential PET-MAD and D3 (166 atoms): 582 s on 16 vCPUs (AMD EPYC).", "r²SCAN+rVV10 potentials and edges of a bulk crystal in our DFT code (2 atoms): 5 s on 16 vCPUs (Intel Xeon).", "HSE06 band edges of a bulk crystal in our DFT code (2 atoms): 6 s on 16 vCPUs (Intel Xeon).", "r²SCAN+rVV10 relaxation of a slab in our DFT code, 7 runs (64 to 166 atoms): 106 to 1,631 s each on 16 vCPUs (Intel Xeon).", "r²SCAN+rVV10 single point of a slab in our DFT code, 7 runs (64 to 166 atoms): 108 to 542 s each on 16 vCPUs (Intel Xeon)."]}